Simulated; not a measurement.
{"formula": "Ag(PF6)2", "space_group": "P-1", "property": "magnetic ground state among collinear orders", "method": {"name": "r²SCAN+rVV10", "program": "dft", "known_error": "On insulators without a U in our tests, it told rightly whether a magnet has a net moment or is an antiferromagnet in 124 of 135, missed measured ordered moments by 0.4 μB on average, and gave an order to 9 of 22 that really have none. Its competing phases and elements may have used one too. Put on one zero, their energies agreed within 0.13 meV per atom in nine of ten, but about one magnetic run in fifty ended in another state."}, "notes": ["The moments are spins alone, and a site's is that within a sphere whose radius is about 0.4 of its atom's shortest bond.", "A label such as F3 counts that element's sites, in the structure's order.", "Without a U, the gap in r²SCAN+rVV10 of a compound with moments on an open d shell can be several times too narrow."], "caution": "Some of these results are doubtful; see the notes after them.", "values": {"magnetic_order": "ferromagnetic", "kind_of_order_is_decided_in_this_method": false, "net_moment_μB_per_formula_unit": 1.0, "magnetisation_T": 0.066, "site_moments_μB": {"Ag": 0.6, "F3": 0.08, "F5": 0.08}}, "structure": {"cell": {"a": 4.921, "b": 4.998, "c": 8.105, "alpha": 75.05, "beta": 88.1, "gamma": 67.13}, "sites": [["Ag", "1a", 0, 0, 0], ["P", "2i", 0.2488, 0.5224, 0.735], ["F", "2i", 0.0923, 0.285, 0.2617], ["F", "2i", 0.1933, 0.3042, 0.6453], ["F", "2i", 0.2272, 0.2902, 0.9327], ["F", "2i", 0.2858, 0.7424, 0.5701], ["F", "2i", 0.314, 0.7239, 0.8593], ["F", "2i", 0.4019, 0.6772, 0.2344]], "relaxed_in": "r²SCAN+rVV10", "starting_structure": "a guess, made by putting other elements into another crystal's structure, and relaxing or resizing it with learned potentials"}, "ground_state": {"method": "r²SCAN+rVV10", "program": "dft", "energy_above_hull_meV_per_atom": 18}, "notes_on_the_results": {"notes": ["The lowest orders that were compared lie within 1 meV per magnetic atom of each other, so in this method the crystal would order only below about 10 K, if at all, unless other pairs of spins couple more strongly.", "The magnetic order is undecided, since the lowest states are too close to rank with confidence. One of them has opposed spins and no net moment, and the values are for another.", "This is the lowest state found from ten collinear starts. With the full k-points, and relaxed only where that promised a gain, the best other state, in which the share of Ag–Ag pairs that are opposed is none at 4.92 Å, none at 5.00 Å and all at 8.10 Å, lies within 0.1 meV per Ag of it."]}}